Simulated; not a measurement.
{"series": "Hf in place of Rh at the dislocations of Rh", "what_changes": "the dislocation", "about": "These values are gathered from the members' own records, and the series may have further members that aren't given here. A pair of members is compared in the methods that have both. The methods disagree on it if two put it in opposite orders, each by more than any stated margin, and it's otherwise too close to tell if one is within that margin. Signs are counted likewise. A percentage is null where the mean size is within the margin. Agreement between methods doesn't show that they're right.", "quantities": [{"quantity": "the binding energy at the best place found, in eV (positive for attraction)", "methods_and_checks": ["Plane-wave PAW DFT, on periodic arrays of dislocations 1 to 4 nm apart. PBEsol relaxed the structures, or RPBE those of Fe, Co and Ni, and the other methods are single points. This kind of calculation narrowly missed its check against measurements. r²SCAN gave 9 of 13 bindings within a factor of 1.5 (median error 18%), while H in Al, N in Fe, O in Ta and Ag in Al were 36 to 70% too weak. Differences between like cases had 13 of 16 signs right, but a median error of 53%, where 50% was allowed. That covers only the hosts Al, Fe, Ni, Cu, Ag, Ta and W."], "members": [{"member": "1/2⟨110⟩ edge dislocation", "PBEsol": 0.7}, {"member": "1/2⟨110⟩ 60° dislocation", "PBEsol": 0.7, "RPBE": 0.6}]}]}